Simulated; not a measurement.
{"formula": "SrMgGe2O6", "space_group": "C2/c", "property": "elastic stiffness", "method": {"name": "r²SCAN, from the stresses under strains of about 1% with the atoms relaxed, at 0 K", "program": "dft", "known_error": "In our tests of r²SCAN on semiconductors and insulators without moments, the bulk modulus was typically 6% from the measured one (167 crystals), and the shear modulus 4%, mostly too high (57)."}, "notes": ["The constants are the independent ones, in Voigt's notation, with x along a and y in the plane of a and b.", "The first three moduli are a polycrystal's, as Hill's means of Reuss's and Voigt's bounds, and they give the sound speeds and the Debye temperature. The hydrostatic bulk modulus is a single crystal's, in the limit of zero pressure. The minimum conductivity is Cahill's estimate of what vibrations alone would carry in the same solid fully disordered, at high temperature, and isn't the crystal's.", "An elastically stable crystal can still have unstable vibrations.", "The remaining notes are on the crystal's structure and ground state.", "The gap in r²SCAN is typically 20 to 30% too narrow, by our tests."], "structure": {"cell": {"a": 10.225, "b": 9.265, "c": 5.49, "beta": 105.64}, "sites": [["Sr", "4e", 0, 0.1931, 0.25], ["Mg", "4e", 0, 0.5889, 0.25], ["Ge", "8f", 0.2191, 0.0969, 0.7906], ["O", "8f", 0.1065, 0.4176, 0.1294], ["O", "8f", 0.1426, 0.2599, 0.694], ["O", "8f", 0.1451, 0.0194, 0.0213]], "relaxed_in": "r²SCAN", "starting_structure": "a guess, made by putting other elements into another crystal's structure, and relaxing or resizing it with learned potentials"}, "values": {"bulk_modulus_GPa": 106, "shear_modulus_GPa": 58.4, "young_modulus_GPa": 148, "poisson_ratio": 0.27, "elastically_stable": true, "elastic_constants_GPa": {"C11": 184, "C12": 74.9, "C13": 68.3, "C22": 164, "C23": 65.3, "C33": 197, "C44": 61.3, "C55": 54.5, "C66": 66.0, "C15": 10.7, "C25": 3.6, "C35": 4.3, "C46": 0.7}, "density_g_per_cm3": 4.68, "hydrostatic_bulk_modulus_GPa": 106, "bulk_modulus_bounds_GPa": [106, 107], "shear_modulus_bounds_GPa": [57.9, 58.8], "universal_anisotropy_index": 0.09, "bulk_over_shear_modulus": 1.82, "young_moduli_along_x_y_z_GPa": [140, 125, 161], "linear_compressibilities_along_x_y_z_per_TPa": [2.94, 3.63, 2.87], "longitudinal_sound_speed_km_per_s": 6.27, "transverse_sound_speed_km_per_s": 3.53, "mean_sound_speed_km_per_s": 3.93, "debye_temperature_K": 504, "minimum_lattice_thermal_conductivity_W_per_m_K": 1.4}, "ground_state": {"method": "r²SCAN", "program": "dft", "energy_above_hull_meV_per_atom": 0, "magnetic_order": "none"}, "run_times": {"this_property": ["r²SCAN relaxation in a fixed cell for the elastic constants, 9 runs (20 atoms, 75 k-points): from 7 s (1 step) to 24 s (5 steps) on 16 vCPUs (AMD EPYC), summing to 2.5 min."]}}